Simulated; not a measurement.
{"formula": "Gd6TcO12", "space_group": "R-3", "property": "magnetic ground state among collinear orders", "method": {"name": "r²SCAN", "program": "dft", "known_error": "On compounds whose moments are Gd's in our tests, it told rightly whether a magnet has a net moment or is an antiferromagnet in 74 of 88, and gave a net moment to 14 of the 68 antiferromagnets. Its competing phases and elements may have used any of our builds. Put on one zero, their energies agreed within 0.13 meV per atom in nine of ten, but about one magnetic run in fifty ended in another state."}, "notes": ["The moments are spins alone, and a site's is that within a sphere whose radius is about 0.4 of its atom's shortest bond. That holds only a third to three quarters of a 4d or 5d ion's spin.", "A label such as O2 counts that element's sites, in the structure's order."], "caution": "Some of these results are doubtful; see the notes after them.", "values": {"magnetic_order": "ferrimagnetic", "kind_of_order_is_decided_in_this_method": false, "net_moment_μB_per_formula_unit": 1.0, "magnetisation_T": 0.044, "site_moments_μB": {"Gd": [6.83, -6.83], "Tc": 0.57, "O2": 0.02}, "list_of_orders": [{"order": "the ground state's order (spins opposed in none of the Tc–Tc pairs at 6.52 Å, all of the Gd–Gd pairs at 3.61 Å, 1/3 at 3.65 Å and none at 4.05 Å)", "energy_meV_per_magnetic_atom": -1.9}, {"order": "spins opposed in none of the Tc–Tc pairs at 6.52 Å, 2/3 of the Gd–Gd pairs at 3.61 Å, 4/9 at 3.65 Å and 1/3 at 4.05 Å", "energy_meV_per_magnetic_atom": -1.8}, {"order": "spins opposed in none of the Tc–Tc pairs at 6.52 Å, 2/3 of the Gd–Gd pairs at 3.61 Å, 4/9 at 3.65 Å and 2/3 at 4.05 Å", "energy_meV_per_magnetic_atom": -1.6}, {"order": "spins opposed in all of the Tc–Tc pairs at 6.52 Å, none of the Gd–Gd pairs at 3.61 Å, all at 3.65 Å and none at 4.05 Å", "energy_meV_per_magnetic_atom": -1.3}, {"order": "parallel spins", "energy_meV_per_magnetic_atom": 0}, {"order": "Gd opposed to Tc", "energy_meV_per_magnetic_atom": 3.6}]}, "structure": {"cell": {"a": 9.878, "c": 9.459}, "sites": [["Gd", "18f", 0.0448, 0.2561, 0.6455], ["Tc", "3a", 0, 0, 0], ["O", "18f", 0.0346, 0.2247, 0.4018], ["O", "18f", 0.04, 0.1823, 0.8908]], "relaxed_in": "r²SCAN", "starting_structure": "a guess, made by putting other elements into another crystal's structure, and relaxing or resizing it with learned potentials"}, "ground_state": {"method": "r²SCAN", "program": "dft", "energy_above_hull_meV_per_atom": 7}, "notes_on_the_results": {"notes": ["By their coarse meshes of k-points, the list's energies can be several meV off.", "The magnetic order is undecided, since the lowest states are too close to rank with confidence. One of them has a net moment of 15.0 μB per formula unit, and the values are for another. Gd spins are opposed in all of the Gd–Gd pairs at 3.61 Å and in all at 3.63 Å.", "This is the lowest state found from 17 collinear starts. The list's distances and energies, per Gd or Tc atom, are from rougher runs with fewer k-points, on the structure relaxed from parallel spins. With the full k-points, and relaxed only where that promised a gain, this state lies 1.9 meV per Gd or Tc atom below parallel spins. Relaxing this order promised next to no gain, so its structure is the one to which the parallel start relaxed. In the rougher runs, an opposed order at −0.9 meV per Gd or Tc atom has a gap in r²SCAN that is 0.12 eV wider than parallel spins'. The list leaves out further states, from −1.4 up.", "Without a U, the gap in r²SCAN of a compound with moments on an open d shell can be several times too narrow."]}}